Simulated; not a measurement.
{"series": "Ordered monolayers: R = phenyl; α-cristobalite SiO₂(101) with 4.9 single silanols per nm²; 2.45 molecules per nm²", "what_changes": "the head", "about": "These values are gathered from the members' own records, and the series may have further members that aren't given here. A pair of members is compared in the methods that have both. The methods disagree on it if two put it in opposite orders, each by more than any stated margin, and it's otherwise too close to tell if one is within that margin. Signs are counted likewise. A percentage is null where the mean size is within the margin. Agreement between methods doesn't show that they're right.", "quantities": [{"quantity": "the energy of the equation, per molecule, in eV", "methods_and_checks": ["Plane-wave PAW DFT in VASP 6.6.1, at 0 K with no vibrations. rev-vdW-DF2 relaxed the structures, and r²SCAN+rVV10, optB88-vdW and BEEF-vdW are single points on those. These calculations missed our marks against measured monolayers, as their changes of work function are off by 69 to 87%, mostly too negative, and their energies are unchecked. A second, harder search of 55 random layers found a packing over 0.1 eV lower for 3 of them, by up to 0.3 eV (16%). It moved their changes of work function, which depend strongly on the packing, by about 0.14 eV (12%) on average, and by up to 1.6 eV."], "members": [{"member": "O–H* + R–Si(OH)₃ → O–Si(OH)₂R* + H₂O", "rev-vdW-DF2": -1.09, "r²SCAN+rVV10": -1.14, "optB88-vdW": -1.32, "BEEF-vdW": -0.86}, {"member": "O–H* + R–SiMe₂(NMe₂) → O–SiMe₂R* + HNMe₂", "rev-vdW-DF2": -1.01, "r²SCAN+rVV10": -1.09, "optB88-vdW": -1.27, "BEEF-vdW": -1.0}], "agreement": {"margin": 0.1, "all methods": {"on_each_member's_sign": {"agree": 2, "disagree": 0}, "on_each_pair's_order": {"agree": 0, "disagree": 0, "too_close_to_tell": 1}}, "r²SCAN+rVV10 against rev-vdW-DF2": {"on_each_member's_sign": {"agree": 2, "disagree": 0}, "on_each_pair's_order": {"agree": 0, "disagree": 0, "too_close_to_tell": 1}, "mean_difference": -0.065, "mean_absolute_difference_as_percent_of_the_mean_size": 6.2, "mean_absolute_difference_in_changes_between_members_as_percent_of_their_mean_size": null}, "optB88-vdW against rev-vdW-DF2": {"on_each_member's_sign": {"agree": 2, "disagree": 0}, "on_each_pair's_order": {"agree": 0, "disagree": 0, "too_close_to_tell": 1}, "mean_difference": -0.245, "mean_absolute_difference_as_percent_of_the_mean_size": 23.3, "mean_absolute_difference_in_changes_between_members_as_percent_of_their_mean_size": null}, "BEEF-vdW against rev-vdW-DF2": {"on_each_member's_sign": {"agree": 2, "disagree": 0}, "on_each_pair's_order": {"agree": 0, "disagree": 0, "too_close_to_tell": 1}, "mean_difference": 0.12, "mean_absolute_difference_as_percent_of_the_mean_size": 11.4, "mean_absolute_difference_in_changes_between_members_as_percent_of_their_mean_size": null}}}, {"quantity": "the change of work function, in eV", "methods_and_checks": ["Plane-wave PAW DFT in VASP 6.6.1, at 0 K with no vibrations. rev-vdW-DF2 relaxed the structures, and r²SCAN+rVV10, optB88-vdW and BEEF-vdW are single points on those. These calculations missed our marks against measured monolayers, as their changes of work function are off by 69 to 87%, mostly too negative, and their energies are unchecked. A second, harder search of 55 random layers found a packing over 0.1 eV lower for 3 of them, by up to 0.3 eV (16%). It moved their changes of work function, which depend strongly on the packing, by about 0.14 eV (12%) on average, and by up to 1.6 eV."], "members": [{"member": "O–H* + R–Si(OH)₃ → O–Si(OH)₂R* + H₂O", "rev-vdW-DF2": 0.23, "r²SCAN+rVV10": 0.24, "optB88-vdW": 0.23, "BEEF-vdW": 0.23}, {"member": "O–H* + R–SiMe₂(NMe₂) → O–SiMe₂R* + HNMe₂", "rev-vdW-DF2": -0.8, "r²SCAN+rVV10": -0.8, "optB88-vdW": -0.8, "BEEF-vdW": -0.79}], "agreement": {"margin": 0.3, "all methods": {"on_each_member's_sign": {"agree": 1, "disagree": 0, "too_close_to_tell": 1}, "on_each_pair's_order": {"agree": 1, "disagree": 0}}, "r²SCAN+rVV10 against rev-vdW-DF2": {"on_each_member's_sign": {"agree": 1, "disagree": 0, "too_close_to_tell": 1}, "on_each_pair's_order": {"agree": 1, "disagree": 0}, "mean_difference": 0.005, "mean_absolute_difference_as_percent_of_the_mean_size": 1.0, "mean_absolute_difference_in_changes_between_members_as_percent_of_their_mean_size": 1.0}, "optB88-vdW against rev-vdW-DF2": {"on_each_member's_sign": {"agree": 1, "disagree": 0, "too_close_to_tell": 1}, "on_each_pair's_order": {"agree": 1, "disagree": 0}, "mean_difference": 0.0, "mean_absolute_difference_as_percent_of_the_mean_size": 0.0, "mean_absolute_difference_in_changes_between_members_as_percent_of_their_mean_size": 0.0}, "BEEF-vdW against rev-vdW-DF2": {"on_each_member's_sign": {"agree": 1, "disagree": 0, "too_close_to_tell": 1}, "on_each_pair's_order": {"agree": 1, "disagree": 0}, "mean_difference": 0.005, "mean_absolute_difference_as_percent_of_the_mean_size": 1.0, "mean_absolute_difference_in_changes_between_members_as_percent_of_their_mean_size": 1.0}}}]}